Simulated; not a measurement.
{"material": "I-42d CdSnP₂(100) on Fd-3m ZnGa₂O₄(100)", "family": "junctions of semiconductors and insulators", "design": {"substrate": "ZnGa2O4", "film": "CdSnP2", "fit": 1}, "method": "One abrupt interface between two stoichiometric slabs in vacuum, at 0 K, with the film strained to the substrate. Indices are on the axes of each space group's standard setting. Each crystal was relaxed beforehand in r²SCAN+rVV10 in VASP. The learned potential PET-MAD ranked its faces and endings, and with D3 chose the arrangement, and but for magnetic metals and some other magnets set the film's thinning and inner displacements and each slab's far face, which DFT holds as they are. r²SCAN+rVV10 in our DFT code (PAW, 480 eV, dipole correction) relaxed up to 6 Å on each side of the interface, and the same atoms of each slab alone, for up to three pairs of endings. The values are those of the pair with the highest work of separation less the cost of its two cuts, which is the potential's less what the bare slabs gain in DFT. That pair's bare substrate is then looked up in a table, made once beforehand, of the slabs that this library's calculations relaxed for the same cut of that face. The lowest in the same cell and on the same k-mesh is taken, unless one on another mesh, or in a smaller cell that tiles this one, is clearly lower. Any with more paired anions is passed over. The table's slab is run as it stands, in this cell and on this k-mesh, and here it's 0.34 J/m² lower than the search's own. So the work of separation, the substrate's bare levels and the dipole are that slab's. The bare film is the search's own, and may not be its lowest. The field that carries the joined cell's band edges to the interface is still fitted with the search's own slab. Band edges are those of the unstrained bulk crystals in HSE06, plus any spin–orbit shift, lined up by the atoms' potentials in each slab's middle, and followed to the interface along any field there. The spin–orbit shifts of ZnGa₂O₄ and CdSnP₂ are from r²SCAN in VASP. For ZnGa₂O₄, VASP's first run ended with a residual of over 0.02 in its density, so the shifts are a second's, which left the kinetic energy's density unmixed.", "check_against_measurements": {"summary": "The valence offsets were compared with published measurements on 103 pairs, whatever face was measured, and the conduction offsets on 40, many of them derived from measured gaps. They were 0.91 and 0.93 eV off (root mean square). Half of the valence offsets were within 0.38 eV, but 19 missed by over 1 eV, and the worst by 3.9 eV. Sorted afterwards, those with a face that is said to be made neutral by a partly filled plane, or with a warning of a field, did no better than predicting no change, and those with a gap of over 6 eV were about 1.2 eV off. The work and the dipole are unchecked. About a fifth of the library was added after this comparison: most of its magnets, ordered alloys and semimetals, every crystal of over 24 atoms, and those with Pr, Nd or a noble gas.", "properties": {"valence offset": {"bar": "missed, with a mean error in a change of 0.92 eV, against a bar of 0.35 and 1.76 for predicting no change", "least_change_taken_as_resolved": "0.95 eV"}, "conduction offset": {"bar": "missed, with a mean error in a change of 0.70 eV, against a bar of 0.35 and 1.42 for predicting no change", "least_change_taken_as_resolved": "0.95 eV"}}}, "known_limit": "Our DFT code often warns that a k-mesh, which is shifted off Γ, lacks the crystal's symmetry. For 107 bulk crystals with that warning, the HSE06 gaps were within 0.1 eV of VASP's. Its effect on the slabs is untested.", "warnings": ["Nothing tests how far the two crystals would react in time, or whether this interface could be grown. Other faces, endings or oxygen contents can give very different values."], "caution": "Some of these results are doubtful; see the notes after them.", "substrate": {"formula": "ZnGa2O4", "space_group": "Fd-3m", "lattice_lengths_A": [8.322, 8.322, 8.322], "face": "(100)", "cells_in_the_ending": 1, "outer_planes_before_relaxing": "GaO₂, Zn at 1.1 Å, Ga₂O₄ at 2.2 Å (the cut goes through a plane of Ga₂O₄, and leaves it partly filled, with GaO₂)", "on_the_relaxed_bare_face": "each element's outermost atom lies at a depth of 0.0 Å for O, 1.1 Å for Ga and 1.4 Å for Zn", "hse06_gap_eV": 4.41, "r2scan_rvv10_gap_without_spin_orbit_coupling_eV": 3.2, "spin_orbit_coupling_included": true, "bare_ionisation_energy_eV": 8.93, "bare_electron_affinity_eV": 4.51}, "film": {"formula": "CdSnP2", "space_group": "I-42d", "lattice_lengths_A": [5.911, 5.911, 11.564], "face": "(100)", "cells_in_the_ending": 1, "outer_planes_before_relaxing": "P₂, Cd₂Sn₂ at 1.5 Å, P₄ at 3.0 Å (the cut goes through a plane of P₄, and leaves it partly filled, with P₂)", "on_the_relaxed_bare_face": "each element's outermost atom lies at a depth of 0.0 Å for P, 1.5 Å for Sn and 1.7 Å for Cd", "note": "The lattice lengths are the unstrained crystal's, and the bare levels the strained film's.", "hse06_gap_eV": 1.2, "r2scan_rvv10_gap_without_spin_orbit_coupling_eV": 0.82, "spin_orbit_coupling_included": true, "bare_ionisation_energy_eV": 5.47, "bare_electron_affinity_eV": 4.28}, "fit": "1 cell of CdSnP₂(100) on 2 of ZnGa₂O₄(100), with [010] along [011], in 69.3 Å² and 190 atoms; the film is strained by +1.8% and −0.4% in the plane and −0.8% along its normal", "values": {"valence_offset_eV": null, "conduction_offset_eV": null, "work_of_separation_J_per_m2": null, "shortest_distance_across_A": null, "interface_dipole_eV": null, "alignment": null}, "standard_errors": {}, "definitions": {"valence_offset_eV": "The film's valence edge less the substrate's.", "conduction_offset_eV": "The film's conduction edge less the substrate's.", "work_of_separation_J_per_m2": "The energy to part the interface into two relaxed slabs, with the film still strained.", "shortest_distance_across_A": "The shortest distance between an atom of the substrate and one of the film.", "interface_dipole_eV": "How far joining raises the film's levels against the substrate's, from where a common vacuum level puts them."}, "search": ["ZnGa₂O₄ ends, before relaxing and in one cell of its face, in GaO₂, Zn at 1.1 Å, Ga₂O₄ at 2.2 Å (the cut goes through a plane of Ga₂O₄, and leaves it partly filled, with GaO₂)", "CdSnP₂ ends, before relaxing and in one cell of its face, in P₂, Cd₂Sn₂ at 1.5 Å, P₄ at 3.0 Å (the cut goes through a plane of P₄, and leaves it partly filled, with P₂)"], "other_endings": null, "bonding": null, "structure": {"cell_A": [[5.885, 0.0, 0.0], [0.0, 11.77, 0.0], [0.0, 0.0, 56.0]], "symbols": "O Ga O Zn O O Ga Ga O O Zn O O Ga Ga O O Zn O O Ga Ga O O Zn O O Ga Ga O O Zn O O Ga Ga O O Zn O O Ga Ga O O Zn O O Ga Ga O O Zn O O Ga Ga O O Zn O Ga O O Ga O Zn O O Ga Ga O O Zn O O Ga Ga O O Zn O O Ga Ga O O Zn O O Ga Ga O O Zn O O Ga Ga O O Zn O O Ga Ga O O Zn O O Ga Ga O O Zn O O Ga Ga O O Zn O Ga O P P Cd Cd Sn Sn P P P P Cd Cd Sn Sn P P P P Cd Cd Sn Sn P P P P Cd Cd Sn Sn P P P P Cd Cd Sn Sn P P P P Cd Cd Sn Sn P P P P Cd Cd Sn Sn P P P P Cd Cd Sn Sn P P", "substrate_atoms": 126, "positions_from_the_learned_potential_A": [[1.33, 3.34, 6.56], [5.81, 4.23, 7.03], [4.41, 11.14, 6.95], [2.41, 2.98, 8.03], [5.83, 1.24, 8.88], [0.04, 4.49, 8.96], [4.34, 11.77, 8.75], [1.34, 0.02, 9.19], [2.82, 4.59, 9.1], [2.85, 1.34, 8.96], [5.87, 2.82, 10.03], [1.6, 0.03, 11.07], [4.25, 0.01, 10.91], [2.97, 1.47, 11.06], [2.95, 4.43, 11.06], [4.27, 2.94, 11.14], [1.62, 2.93, 11.14], [5.8, 11.77, 12.1], [2.94, 4.28, 13.04], [2.94, 1.61, 13.04], [1.47, 2.94, 13.13], [4.41, 2.94, 13.13], [-0.0, 1.61, 13.23], [-0.0, 4.28, 13.23], [2.94, -0.0, 14.17], [4.55, 2.94, 15.12], [1.34, 2.94, 15.12], [-0.0, 4.41, 15.21], [-0.0, 1.47, 15.21], [1.34, -0.0, 15.31], [4.55, -0.0, 15.31], [2.94, 2.94, 16.25], [-0.0, 1.34, 17.2], [-0.0, 4.55, 17.2], [4.41, -0.0, 17.29], [1.47, -0.0, 17.29], [2.94, 4.55, 17.39], [2.94, 1.34, 17.39], [0.0, 2.94, 18.34], [1.61, -0.0, 19.28], [4.28, -0.0, 19.28], [2.94, 1.47, 19.38], [2.94, 4.41, 19.38], [4.28, 2.94, 19.47], [1.61, 2.94, 19.47], [0.0, 11.74, 20.41], [2.96, 4.26, 21.37], [2.96, 1.62, 21.38], [1.47, 2.95, 21.45], [4.46, 2.94, 21.43], [0.03, 1.58, 21.55], [0.02, 4.26, 21.59], [3.03, 11.77, 22.49], [4.61, 2.91, 23.44], [1.31, 2.89, 23.47], [5.81, 4.45, 23.7], [0.02, 1.37, 23.52], [1.42, 11.66, 23.68], [4.61, 11.77, 23.64], [2.97, 2.97, 24.37], [0.16, 4.91, 25.6], [1.83, 5.67, 25.47], [3.03, 10.28, 26.04], [1.33, 9.23, 6.56], [5.81, 10.11, 7.03], [4.41, 5.25, 6.95], [2.41, 8.87, 8.03], [5.83, 7.13, 8.88], [0.04, 10.37, 8.96], [4.34, 5.88, 8.75], [1.34, 5.91, 9.19], [2.82, 10.47, 9.1], [2.85, 7.22, 8.96], [5.87, 8.7, 10.03], [1.6, 5.92, 11.07], [4.25, 5.89, 10.91], [2.97, 7.36, 11.06], [2.95, 10.31, 11.06], [4.27, 8.83, 11.14], [1.62, 8.81, 11.14], [5.8, 5.88, 12.1], [2.94, 10.16, 13.04], [2.94, 7.49, 13.04], [1.47, 8.83, 13.13], [4.41, 8.83, 13.13], [-0.0, 7.49, 13.23], [-0.0, 10.16, 13.23], [2.94, 5.88, 14.17], [4.55, 8.83, 15.12], [1.34, 8.83, 15.12], [-0.0, 10.3, 15.21], [-0.0, 7.36, 15.21], [1.34, 5.88, 15.31], [4.55, 5.88, 15.31], [2.94, 8.83, 16.25], [-0.0, 7.22, 17.2], [-0.0, 10.43, 17.2], [4.41, 5.88, 17.29], [1.47, 5.88, 17.29], [2.94, 10.43, 17.39], [2.94, 7.22, 17.39], [0.0, 8.83, 18.34], [1.61, 5.88, 19.28], [4.28, 5.88, 19.28], [2.94, 7.36, 19.38], [2.94, 10.3, 19.38], [4.28, 8.83, 19.47], [1.61, 8.83, 19.47], [0.0, 5.82, 20.39], [2.94, 10.17, 21.37], [2.93, 7.52, 21.35], [1.45, 8.86, 21.44], [4.4, 8.83, 21.43], [5.88, 7.5, 21.45], [5.85, 10.15, 21.59], [3.03, 5.9, 22.41], [4.51, 8.74, 23.47], [1.26, 8.76, 23.44], [5.76, 10.23, 23.62], [0.0, 7.25, 23.34], [1.42, 5.87, 23.58], [4.6, 5.92, 23.54], [2.91, 8.64, 24.55], [0.09, 10.13, 25.59], [1.58, 11.34, 25.56], [2.29, 7.38, 25.85], [2.79, 8.84, 49.44], [1.24, 7.31, 49.37], [4.3, 3.15, 47.6], [2.22, 10.7, 47.78], [4.87, 8.1, 47.98], [2.35, 5.3, 48.0], [3.45, 6.82, 46.33], [0.56, 4.03, 46.6], [0.22, 9.81, 46.55], [3.31, 0.97, 46.61], [1.82, 8.35, 45.08], [4.91, 5.31, 44.98], [1.81, 2.44, 45.09], [4.78, 11.3, 45.06], [0.39, 0.96, 43.64], [3.37, 9.79, 43.59], [3.29, 3.91, 43.6], [0.39, 6.85, 43.55], [4.8, 2.44, 42.13], [1.86, 11.27, 42.13], [4.8, 8.32, 42.13], [1.86, 5.38, 42.13], [3.33, 6.85, 40.7], [0.43, 3.91, 40.66], [0.34, 9.79, 40.66], [3.33, 0.96, 40.62], [1.86, 8.32, 39.19], [4.8, 5.38, 39.19], [1.86, 2.43, 39.19], [4.8, 11.26, 39.19], [0.39, 0.96, 37.77], [3.37, 9.79, 37.73], [3.29, 3.91, 37.73], [0.39, 6.85, 37.68], [4.8, 2.44, 36.26], [1.86, 11.27, 36.26], [4.8, 8.32, 36.26], [1.86, 5.38, 36.26], [3.33, 6.85, 34.84], [0.43, 3.91, 34.79], [0.34, 9.79, 34.8], [3.33, 0.96, 34.75], [1.86, 8.32, 33.33], [4.8, 5.38, 33.33], [1.86, 2.43, 33.33], [4.8, 11.26, 33.33], [0.39, 0.96, 31.9], [3.37, 9.79, 31.86], [3.29, 3.91, 31.86], [0.39, 6.85, 31.82], [4.66, 2.28, 30.4], [1.81, 11.25, 30.35], [4.79, 8.31, 30.39], [1.93, 5.45, 30.42], [3.41, 6.85, 28.89], [0.36, 3.94, 29.23], [0.17, 9.86, 28.84], [3.3, 0.82, 28.8], [1.8, 8.49, 27.59], [4.96, 5.19, 27.47], [1.75, 2.51, 27.78], [4.7, 11.12, 26.99], [0.23, 1.35, 26.18], [3.14, 3.96, 26.35]], "relaxed_positions_A": [[1.33, 3.34, 6.56], [5.81, 4.23, 7.03], [4.41, 11.14, 6.95], [2.41, 2.98, 8.03], [5.83, 1.24, 8.88], [0.04, 4.49, 8.96], [4.34, 11.77, 8.75], [1.34, 0.02, 9.19], [2.82, 4.59, 9.1], [2.85, 1.34, 8.96], [5.87, 2.82, 10.03], [1.6, 0.03, 11.07], [4.25, 0.01, 10.91], [2.97, 1.47, 11.06], [2.95, 4.43, 11.06], [4.27, 2.94, 11.14], [1.62, 2.93, 11.14], [5.8, 11.77, 12.1], [2.94, 4.28, 13.04], [2.94, 1.61, 13.04], [1.47, 2.94, 13.13], [4.41, 2.94, 13.13], [0.0, 1.61, 13.23], [0.0, 4.28, 13.23], [2.94, 0.0, 14.17], [4.55, 2.94, 15.12], [1.34, 2.94, 15.12], [0.0, 4.41, 15.21], [0.0, 1.47, 15.21], [1.34, 0.0, 15.31], [4.55, 0.0, 15.31], [2.94, 2.94, 16.25], [0.0, 1.34, 17.2], [0.0, 4.55, 17.2], [4.41, 0.0, 17.29], [1.47, 0.0, 17.29], [2.94, 4.55, 17.39], [2.94, 1.34, 17.39], [0.0, 2.94, 18.34], [1.61, 0.0, 19.28], [4.28, 0.0, 19.28], [2.94, 1.47, 19.38], [2.94, 4.41, 19.38], [4.28, 2.94, 19.47], [1.61, 2.94, 19.47], [0.0, 11.74, 20.42], [2.96, 4.26, 21.36], [2.96, 1.61, 21.37], [1.47, 2.95, 21.46], [4.46, 2.94, 21.44], [0.04, 1.58, 21.55], [0.02, 4.26, 21.58], [3.02, 11.77, 22.5], [4.6, 2.91, 23.43], [1.31, 2.89, 23.46], [5.81, 4.45, 23.71], [0.02, 1.38, 23.52], [1.42, 11.66, 23.68], [4.61, 11.77, 23.62], [2.97, 2.95, 24.37], [0.17, 4.88, 25.59], [1.84, 5.66, 25.46], [3.03, 10.29, 26.04], [1.33, 9.23, 6.56], [5.81, 10.11, 7.03], [4.41, 5.25, 6.95], [2.41, 8.87, 8.03], [5.83, 7.13, 8.88], [0.04, 10.37, 8.96], [4.34, 5.88, 8.75], [1.34, 5.91, 9.19], [2.82, 10.47, 9.1], [2.85, 7.22, 8.96], [5.87, 8.7, 10.03], [1.6, 5.92, 11.07], [4.25, 5.89, 10.91], [2.97, 7.36, 11.06], [2.95, 10.31, 11.06], [4.27, 8.83, 11.14], [1.62, 8.81, 11.14], [5.8, 5.88, 12.1], [2.94, 10.16, 13.04], [2.94, 7.49, 13.04], [1.47, 8.83, 13.13], [4.41, 8.83, 13.13], [0.0, 7.49, 13.23], [0.0, 10.16, 13.23], [2.94, 5.88, 14.17], [4.55, 8.83, 15.12], [1.34, 8.83, 15.12], [0.0, 10.3, 15.21], [0.0, 7.36, 15.21], [1.34, 5.88, 15.31], [4.55, 5.88, 15.31], [2.94, 8.83, 16.25], [0.0, 7.22, 17.2], [0.0, 10.43, 17.2], [4.41, 5.88, 17.29], [1.47, 5.88, 17.29], [2.94, 10.43, 17.39], [2.94, 7.22, 17.39], [0.0, 8.83, 18.34], [1.61, 5.88, 19.28], [4.28, 5.88, 19.28], [2.94, 7.36, 19.38], [2.94, 10.3, 19.38], [4.28, 8.83, 19.47], [1.61, 8.83, 19.47], [0.0, 5.83, 20.41], [2.93, 10.16, 21.36], [2.93, 7.51, 21.34], [1.45, 8.86, 21.45], [4.4, 8.83, 21.43], [5.88, 7.5, 21.46], [5.85, 10.15, 21.58], [3.03, 5.9, 22.42], [4.5, 8.74, 23.47], [1.27, 8.76, 23.43], [5.76, 10.24, 23.63], [0.01, 7.25, 23.35], [1.42, 5.87, 23.57], [4.61, 5.92, 23.54], [2.91, 8.65, 24.57], [0.08, 10.14, 25.58], [1.57, 11.34, 25.57], [2.23, 7.39, 25.84], [2.78, 8.84, 49.46], [1.23, 7.31, 49.38], [4.29, 3.15, 47.61], [2.22, 10.7, 47.8], [4.86, 8.1, 47.99], [2.35, 5.3, 48.02], [3.44, 6.82, 46.34], [0.55, 4.03, 46.62], [0.21, 9.81, 46.56], [3.3, 0.97, 46.62], [1.81, 8.35, 45.09], [4.9, 5.31, 44.99], [1.8, 2.44, 45.11], [4.77, 11.3, 45.07], [0.38, 0.96, 43.65], [3.37, 9.79, 43.61], [3.28, 3.91, 43.61], [0.38, 6.85, 43.57], [4.79, 2.44, 42.14], [1.85, 11.27, 42.14], [4.79, 8.32, 42.14], [1.85, 5.38, 42.14], [3.32, 6.85, 40.72], [0.42, 3.91, 40.68], [0.34, 9.79, 40.68], [3.33, 0.96, 40.63], [1.85, 8.32, 39.21], [4.79, 5.38, 39.21], [1.85, 2.43, 39.21], [4.79, 11.26, 39.21], [0.38, 0.96, 37.79], [3.37, 9.79, 37.74], [3.28, 3.91, 37.74], [0.38, 6.85, 37.7], [4.79, 2.44, 36.28], [1.85, 11.27, 36.28], [4.79, 8.32, 36.27], [1.85, 5.38, 36.27], [3.32, 6.85, 34.85], [0.42, 3.91, 34.81], [0.34, 9.79, 34.81], [3.33, 0.96, 34.77], [1.85, 8.32, 33.34], [4.79, 5.38, 33.34], [1.85, 2.43, 33.34], [4.79, 11.26, 33.34], [0.38, 0.96, 31.92], [3.37, 9.79, 31.88], [3.28, 3.91, 31.88], [0.38, 6.85, 31.83], [4.65, 2.28, 30.41], [1.81, 11.24, 30.36], [4.79, 8.32, 30.41], [1.92, 5.44, 30.43], [3.41, 6.85, 28.91], [0.36, 3.93, 29.23], [0.15, 9.85, 28.84], [3.3, 0.81, 28.79], [1.78, 8.45, 27.62], [4.98, 5.21, 27.47], [1.76, 2.51, 27.77], [4.7, 11.12, 27.0], [0.22, 1.35, 26.18], [3.15, 3.96, 26.35]], "largest_force_eV_per_A": 0.073}, "notes_on_the_results": {"warnings": ["ZnGa₂O₄'s bare levels, and so the dipole, are those of its partly filled plane, and may be far from a real surface's. So may the line-up, where the crystals hardly bond.", "CdSnP₂'s bare levels, and so the dipole, are those of its partly filled plane, and may be far from a real surface's. So may the line-up, where the crystals hardly bond.", "The joined cell has rearranged, moving an atom of O in ZnGa₂O₄ by 2.8 Å, and another search could end elsewhere.", "Alone, the slab of ZnGa₂O₄ has rearranged, moving an atom of O by 2.9 Å. Its bare levels are that slab's, and the work is measured against it.", "The method joins the film to the table's slab again only where under 0.5 J/m² of work is left, so this joined cell is the search's own, and may not be the lowest. A lower one would have a higher work, and could have another line-up and dipole.", "The comparison with measurements had each search's own bare slabs and joined cell, so it doesn't test a work that is found this way."], "why_null": "Values of valence_offset_eV, conduction_offset_eV, work_of_separation_J_per_m2, shortest_distance_across_A, interface_dipole_eV, alignment, other_endings and bonding that aren't known to be sound are left out."}, "run_times": ["structure search with the learned potential PET-MAD and D3 (190 atoms): 521 s on 16 vCPUs (Intel Xeon).", "r²SCAN+rVV10 potentials and edges of a bulk crystal in our DFT code, 2 runs (8 to 14 atoms): 4 to 12 s each on 16 vCPUs (AMD EPYC).", "HSE06 band edges of a bulk crystal in our DFT code, 2 runs (8 to 14 atoms): 9 to 18 s each on 16 vCPUs (AMD EPYC, Intel Xeon).", "r²SCAN+rVV10 relaxation of a slab in our DFT code, 5 runs (64 to 190 atoms): 129 to 1,379 s each on 16 vCPUs (Intel Xeon).", "r²SCAN+rVV10 single point of a slab in our DFT code, 5 runs (64 to 190 atoms): 25 to 369 s each on 16 vCPUs (AMD EPYC, Intel Xeon).", "r²SCAN+rVV10 single point of the table's slab in our DFT code (126 atoms): 78 s on 16 vCPUs (Intel Xeon).", "HSE06 band edges of ZnGa₂O₄, at listed points and over the zone, in our DFT code (14 atoms): 19 s on 16 vCPUs (AMD EPYC).", "HSE06 band edges of CdSnP₂, at listed points and over the zone, in our DFT code (8 atoms): 16 s on 16 vCPUs (AMD EPYC)."]}